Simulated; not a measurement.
{"formula": "Li2Pd3Ge", "space_group": "P-3m1", "property": "plasma frequency and Fermi velocity", "method": {"name": "r²SCAN", "program": "The DFT code and BoltzTraP2 26.3.1", "known_error": "In our tests on 28 metals, its plasma frequencies missed the measured ones by 13% in the median and were mostly too high, most of all in the magnets Fe and FeSn, at 1.7 and 2.6 times the measured."}, "notes": ["BoltzTraP2 interpolated the bands from 724 irreducible k-points. The sums over the Fermi surface are at 300 K, without spin–orbit coupling. The plasma frequency is Drude's, unscreened. All electrons are taken to have one mean free path λ, which isn't calculated. Correlations that make electrons heavier are left out."], "caution": "The crystal's structure or ground state is in some doubt; see the notes after the results.", "values": {"plasma_frequency_eV": 5.25, "rms_fermi_velocity_1e5_m_per_s": 4.9, "resistivity_times_mean_free_path_1e-16_ohm_m2": 10.5, "lowest_plasma_frequency_eV": 4.94, "highest_plasma_frequency_eV": 5.39, "resistivity_times_mean_free_path_along_best_axis_1e-16_ohm_m2": 9.63, "resistivity_times_mean_free_path_along_worst_axis_1e-16_ohm_m2": 12.7}, "structure": {"cell": {"a": 4.257, "c": 5.119}, "sites": [["Li", "2d", "1/3", "2/3", 0.1577], ["Pd", "1a", 0, 0, 0], ["Pd", "2d", "1/3", "2/3", 0.6587], ["Ge", "1b", 0, 0, 0.5]], "relaxed_in": "r²SCAN", "starting_structure": "a guess, made by putting other elements into another crystal's structure, and relaxing or resizing it with learned potentials"}, "ground_state": {"method": "r²SCAN", "program": "dft", "energy_above_hull_meV_per_atom": 0, "magnetic_order": "none"}, "notes_on_the_results": {"notes": ["The plasma frequency is 5.39 eV in the ab plane and 4.94 along c, with a root mean square of 5.25. On their own k-mesh, these sums have 0.59 states per eV and atom at the Fermi level.", "The resistivity times λ is 9.63 × 10⁻¹⁶ Ω m² in the ab plane and 12.7 along c, with a harmonic mean of 10.5.", "The remaining notes are on the crystal's structure and ground state.", "Learned potentials relaxed some other structures of this formula and put them higher, and DFT didn't calculate them, so one may still be lower."]}, "run_times": {"this_property": ["r²SCAN single point with band energies, 4 runs (6 atoms, 648 k-points): from 6 s to 8 s (both of those: bands at 320 k-points) on 4 vCPUs (AMD EPYC), summing to 29 s.", "r²SCAN single point with band energies (6 atoms, 648 k-points, bands at 724 k-points): 5 s on 16 vCPUs (AMD EPYC).", "BoltzTraP2, band interpolation and Boltzmann transport, 3 runs (6 atoms): from 10 s (3 bands, 101 irreducible k-points) to 12 s (4 bands, 724 irreducible k-points) on 4 vCPUs (AMD EPYC), summing to 32 s.", "Together these used 5.4 vCPU-minutes."]}}